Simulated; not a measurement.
{"formula": "Fr2CdS2", "space_group": "Ibam", "property": "relaxed structure and formation energy", "method": {"name": "r²SCAN+rVV10", "program": "dft", "known_error": "On compounds with a large volume per atom in our tests, it missed measured formation enthalpies by 0.06 eV per atom and volumes by 1.7% on average."}, "notes": ["A learned potential took the relaxation's first steps, and DFT finished it. No distortion of lower symmetry was looked for, except any that an order of spins or orbitals brings, so the crystal may be unstable against one.", "The values with spin–orbit coupling rest on a further run, with no atom moved. All the others leave it out.", "The hull is built from a list of measured and predicted phases of these elements, in the same method. Most of those were relaxed by a learned potential and then loosely by DFT, which in a few left the potential's cell as it was.", "Our list of phases has no other structure of this formula, so none was compared.", "Nearly all the compounds of Fr from which the hull is built are copies of like elements' compounds, so a missing competing phase is likelier than usual.", "Francium has no stable isotope, so this crystal is radioactive.", "The gap in r²SCAN+rVV10 is typically 20 to 30% too narrow, by our tests."], "values": {"formation_energy_eV_per_atom": -1.165, "energy_above_hull_meV_per_atom": 0, "band_gap_eV": 2.38, "gap_is_direct": false, "least_direct_gap_eV": 2.46, "density_g_per_cm3": 5.79, "volume_Å3_per_atom": 35.69, "magnetic_order": "none", "formation_energy_with_spin_orbit_eV_per_atom": -1.168, "band_gap_with_spin_orbit_eV": 2.37, "least_direct_gap_with_spin_orbit_eV": 2.42, "dimensions_of_bonding": 3, "is_polar": false, "nearest_neighbours_Å": {"Cd–S": 2.58, "Fr–S": 3.59}, "neighbours": {"Fr": "6 S at 3.59 to 3.95 Å and 2 Cd at 3.70 Å", "Cd": "4 S at 2.58 Å [CdS₄ tetrahedron, angles 98 to 116°]", "S": "2 Cd at 2.58 Å (82° apart) and 6 Fr at 3.59 to 3.95 Å"}, "shortest_distances_of_other_pairs_Å": {"Cd–Cd": 3.38}, "lowest_mixture_of_other_formulas": [{"formula": "Fr6CdS4", "space_group": "P6_3mc", "share_of_atoms": 0.55, "formation_energy_eV_per_atom": -1.197, "structure_is_by_analogy": true}, {"formula": "Fr2Cd3S4", "space_group": "Ibam", "share_of_atoms": 0.45, "formation_energy_eV_per_atom": -1.044, "structure_is_by_analogy": true}], "energy_above_that_mixture_meV_per_atom": -37}, "structure": {"cell": {"a": 7.433, "b": 14.198, "c": 6.763}, "sites": [["Fr", "8j", 0.1625, 0.35, 0], ["Cd", "4a", 0, 0, 0.25], ["S", "8j", 0.1837, 0.0976, 0]], "relaxed_in": "r²SCAN+rVV10", "before_relaxation": {"source": "a guess, made by putting other elements into another crystal's structure, with its cell estimated from like compounds, by learned potentials and a fit to DFT's volumes", "space_group": "Ibam", "cell": {"a": 7.552, "b": 14.121, "c": 6.875}, "sites": [["Fr", "8j", 0.1592, 0.3532, 0], ["Cd", "4a", 0, 0, 0.25], ["S", "8j", 0.1844, 0.1, 0]]}}, "notes_on_the_results": {"notes": ["Through its 4 S, Cd shares edges with 2 Cd. That count leaves out Fr.", "The formation energy is relative to bcc Fr (a calculated form, as the solid has never been made), hcp Cd and orthorhombic S₈.", "The relaxed crystal is itself among the listed phases, one built by analogy with a form of Cs₂CdS₂.", "No moments survive from a start with parallel spins.", "The band gap is indirect, from a point near k = (0, 1, 0.2) to Γ. The least direct gap lies at Γ. Here k is in the reciprocal axes of the conventional cell."]}, "run_times": {"relaxation_and_ground_state": ["The learned potential PET-MAD, first guess at the structure, which DFT may not use (10 atoms): 11 s on 4 vCPUs (AMD EPYC).", "r²SCAN+rVV10 single point, 2 runs (10 atoms): 22 s (16 k-points) and 70 s (32 k-points, spin-polarised) on 4 vCPUs.", "r²SCAN+rVV10 relaxation (10 atoms, 32 k-points, 6 steps): 2.0 min on 4 vCPUs (AMD EPYC).", "r²SCAN+rVV10 relaxation (10 atoms, 120 k-points, 2 steps): 15 s on 16 vCPUs (AMD EPYC).", "r²SCAN+rVV10 single point with band energies (10 atoms, 32 k-points, bands at 61 k-points): 11 s on 16 vCPUs (AMD EPYC).", "r²SCAN+rVV10 single point with band energies, 2 runs (10 atoms, 32 k-points): 22 s (bands at 10 k-points) and 26 s (bands at 11 k-points) on 4 vCPUs (AMD EPYC).", "r²SCAN+rVV10+SOC single point with band energies (10 atoms, 16 k-points, bands at 11 k-points): 44 s on 16 vCPUs (AMD EPYC).", "Together these used 37 vCPU-minutes."]}}